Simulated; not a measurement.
{"material": "P2₁2₁2₁ ZnO₂H₂(010) on P-3m1 HfS₂(0001)", "family": "junctions of semiconductors and insulators", "design": {"substrate": "HfS2", "film": "ZnO2H2", "fit": 1}, "method": "One abrupt interface between two stoichiometric slabs in vacuum, at 0 K, with the film strained to the substrate. Indices are on the axes of each space group's standard setting. Each crystal was relaxed beforehand in r²SCAN+rVV10 in VASP. The learned potential PET-MAD ranked its faces and endings, and with D3 chose the arrangement, and but for magnetic metals and some other magnets set the film's thinning and inner displacements and each slab's far face, which DFT holds as they are. r²SCAN+rVV10 in our DFT code (PAW, 480 eV, dipole correction) relaxed up to 6 Å on each side of the interface, and the same atoms of each slab alone, for up to three pairs of endings. The values are those of the pair with the highest work of separation less the cost of its two cuts, which is the potential's less what the bare slabs gain in DFT. Band edges are those of the unstrained bulk crystals in HSE06, plus any spin–orbit shift from r²SCAN in VASP, lined up by the atoms' potentials in each slab's middle, and followed to the interface along any field there.", "check_against_measurements": {"summary": "The valence offsets were compared with published measurements on 103 pairs, whatever face was measured, and the conduction offsets on 40, many of them derived from measured gaps. They were 0.91 and 0.93 eV off (root mean square). Half of the valence offsets were within 0.38 eV, but 19 missed by over 1 eV, and the worst by 3.9 eV. Sorted afterwards, those with a face that is said to be made neutral by a partly filled plane, or with a warning of a field, did no better than predicting no change, and those with a gap of over 6 eV were about 1.2 eV off. The work and the dipole are unchecked. About a fifth of the library was added after this comparison: most of its magnets, ordered alloys and semimetals, every crystal of over 24 atoms, and those with Pr, Nd or a noble gas.", "properties": {"valence offset": {"bar": "missed, with a mean error in a change of 0.92 eV, against a bar of 0.35 and 1.76 for predicting no change", "least_change_taken_as_resolved": "0.95 eV"}, "conduction offset": {"bar": "missed, with a mean error in a change of 0.70 eV, against a bar of 0.35 and 1.42 for predicting no change", "least_change_taken_as_resolved": "0.95 eV"}}}, "warnings": ["Nothing tests how far the two crystals would react in time, or whether this interface could be grown. Other faces, endings or oxygen contents can give very different values."], "substrate": {"formula": "HfS2", "space_group": "P-3m1", "lattice_lengths_A": [3.63, 3.63, 5.885], "face": "(0001)", "cells_in_the_ending": 1, "outer_planes_before_relaxing": "S, Hf at 1.4 Å, S at 2.9 Å", "on_the_relaxed_bare_face": "each element's outermost atom lies at a depth of 0.0 Å for S and 1.4 Å for Hf", "hse06_gap_eV": 1.85, "r2scan_rvv10_gap_without_spin_orbit_coupling_eV": 1.33, "spin_orbit_coupling_included": true, "bare_ionisation_energy_eV": 6.81, "bare_electron_affinity_eV": 4.96}, "film": {"formula": "ZnO2H2", "space_group": "P2_12_12_1", "lattice_lengths_A": [4.765, 5.058, 8.44], "face": "(010)", "cells_in_the_ending": 1, "outer_planes_before_relaxing": "ZnOH₂, O at 0.4 Å, ZnOH₂ at 1.1 Å, O at 1.4 Å", "on_the_relaxed_bare_face": "each element's outermost atom lies at a depth of 0.0 Å for O, 0.0 Å for H and 0.6 Å for Zn", "note": "The lattice lengths are the unstrained crystal's, and the bare levels the strained film's.", "hse06_gap_eV": 4.92, "r2scan_rvv10_gap_without_spin_orbit_coupling_eV": 3.35, "spin_orbit_coupling_included": true, "bare_ionisation_energy_eV": 8.14, "bare_electron_affinity_eV": 3.21}, "fit": "2 cells of ZnO₂H₂(010) on 7 of HfS₂(0001), with [10-1] along [5-4-10], in 79.9 Å² and 244 atoms; the film is strained by +0.8% and −1.5% in the plane and +0.9% along its normal", "values": {"valence_offset_eV": -0.59, "conduction_offset_eV": 2.48, "work_of_separation_J_per_m2": 0.31, "shortest_distance_across_A": 2.63, "interface_dipole_eV": 0.73, "alignment": "straddling (type I), with the lower conduction edge in HfS₂ and the higher valence edge in HfS₂"}, "standard_errors": {}, "definitions": {"valence_offset_eV": "The film's valence edge less the substrate's.", "conduction_offset_eV": "The film's conduction edge less the substrate's.", "work_of_separation_J_per_m2": "The energy to part the interface into two relaxed slabs, with the film still strained.", "shortest_distance_across_A": "The shortest distance between an atom of the substrate and one of the film.", "interface_dipole_eV": "How far joining raises the film's levels against the substrate's, from where a common vacuum level puts them."}, "search": ["the learned potential PET-MAD, with D3's dispersion, relaxed 32 placings, and has a work of separation of 0.40 J/m² for this one", "HfS₂ ends, before relaxing and in one cell of its face, in S, Hf at 1.4 Å, S at 2.9 Å", "ZnO₂H₂ ends, before relaxing and in one cell of its face, in ZnOH₂, O at 0.4 Å, ZnOH₂ at 1.1 Å, O at 1.4 Å", "ZnO₂H₂ is chiral, and the search may have laid it in either hand"], "other_endings": [], "bonding": "shortest distance across 2.63 Å (Zn–S, the film's atom first); contacts within 1.17 times their covalent radii and 0.7 Å of both atoms' shortest: Zn–S 2.5 per nm² at 2.63 Å", "structure": {"cell_A": [[-1.815, 9.431, 0.0], [-7.26, -6.287, 0.0], [0.0, 0.0, 56.0]], "symbols": "S Hf S S Hf S S Hf S S Hf S S Hf S S Hf S S Hf S S Hf S S Hf S S Hf S S Hf S S Hf S S Hf S S Hf S S Hf S S Hf S S Hf S S Hf S S Hf S S Hf S S Hf S S Hf S S Hf S S Hf S S Hf S S Hf S S Hf S S Hf S O H Zn H O O H Zn H O O H Zn H O O H Zn H O O H Zn H O O H Zn H O O H Zn H O O H Zn H O O H Zn H O O H Zn H O O H Zn H O O H Zn H O O H Zn H O O H Zn H O O H Zn H O O H Zn H O O H Zn H O O H Zn H O O H Zn H O O H Zn H O O H Zn H O O H Zn H O O H Zn H O O H Zn H O O H Zn H O O H Zn H O O H Zn H O O H Zn H O O H Zn H O O H Zn H O O H Zn H O O H Zn H O", "substrate_atoms": 84, "positions_from_the_learned_potential_A": [[-3.63, -2.1, 6.98], [-5.45, -3.16, 8.41], [-5.45, -1.06, 9.85], [-3.63, -2.1, 12.86], [-5.44, -3.14, 14.3], [-5.44, -1.05, 15.73], [-3.63, -2.1, 18.74], [-5.44, -3.14, 20.18], [-5.44, -1.05, 21.62], [-3.58, -2.08, 24.63], [-5.46, -3.1, 25.99], [-5.45, -1.04, 27.44], [-5.45, 1.04, 6.98], [-7.27, -0.01, 8.41], [-7.26, 2.09, 9.85], [-5.44, 1.05, 12.86], [-7.26, 0.0, 14.3], [-7.26, 2.1, 15.73], [-5.44, 1.05, 18.74], [-7.26, 0.0, 20.18], [-7.26, 2.1, 21.62], [-5.43, 1.05, 24.61], [-7.25, -0.0, 26.05], [-7.24, 2.11, 27.49], [-1.82, 1.04, 6.98], [-3.64, -0.01, 8.41], [-3.63, 2.09, 9.85], [-1.81, 1.05, 12.86], [-3.63, 0.0, 14.3], [-3.63, 2.1, 15.73], [-1.81, 1.05, 18.74], [-3.63, 0.0, 20.18], [-3.63, 2.1, 21.62], [-1.81, 1.05, 24.63], [-3.64, 0.02, 26.08], [-3.62, 2.11, 27.49], [-3.63, 4.18, 6.98], [-5.45, 3.13, 8.41], [-5.45, 5.23, 9.85], [-3.63, 4.19, 12.86], [-5.44, 3.14, 14.3], [-5.44, 5.24, 15.73], [-3.63, 4.19, 18.74], [-5.44, 3.14, 20.18], [-5.44, 5.24, 21.62], [-3.61, 4.21, 24.62], [-5.41, 3.12, 26.03], [-5.47, 5.24, 27.5], [-7.26, 4.18, 6.98], [-1.82, 9.42, 8.41], [-7.26, -4.2, 9.85], [-7.26, 4.19, 12.86], [0.0, 0.0, 14.3], [-7.26, -4.19, 15.73], [-7.26, 4.19, 18.74], [0.0, 0.0, 20.18], [-7.26, -4.19, 21.62], [-7.23, 4.2, 24.59], [-7.22, -6.24, 26.02], [-7.21, -4.17, 27.46], [-7.26, -2.1, 6.98], [-1.82, 3.13, 8.41], [-1.82, 5.23, 9.85], [-7.26, -2.1, 12.86], [-1.81, 3.14, 14.3], [-1.81, 5.24, 15.73], [-7.26, -2.1, 18.74], [-1.81, 3.14, 20.18], [-1.81, 5.24, 21.62], [-7.28, -2.08, 24.59], [-1.8, 3.14, 26.08], [-1.79, 5.25, 27.51], [-1.82, 7.33, 6.98], [-3.64, 6.27, 8.41], [-1.82, -1.06, 9.85], [-1.81, 7.33, 12.86], [-3.63, 6.29, 14.3], [-1.81, -1.05, 15.73], [-1.81, 7.33, 18.74], [-3.63, 6.29, 20.18], [-1.81, -1.05, 21.62], [-1.81, 7.35, 24.62], [-3.58, 6.28, 26.05], [-1.77, -1.06, 27.53], [-6.76, 1.89, 49.02], [-3.05, 6.07, 48.98], [-5.14, 1.25, 48.45], [-0.71, 2.02, 48.69], [-2.72, 7.51, 48.71], [-1.19, 2.54, 48.04], [-3.32, 7.74, 47.97], [-8.25, 1.26, 47.98], [-3.01, 2.33, 47.86], [-3.95, 2.48, 47.64], [-2.33, -1.62, 46.32], [-7.86, 3.69, 46.26], [-0.47, 2.25, 46.22], [-4.11, 1.61, 46.09], [-8.3, 2.04, 46.15], [-4.08, 0.89, 45.42], [-7.62, 1.79, 45.49], [-2.73, 8.53, 45.2], [-2.38, 1.03, 45.16], [-1.4, 1.0, 45.06], [-6.78, 1.84, 43.86], [-3.06, 5.95, 43.74], [-4.96, 1.17, 43.71], [-1.26, 1.88, 43.57], [-2.62, 7.59, 43.51], [-1.4, 2.55, 42.85], [-3.26, 7.81, 42.79], [-8.13, 1.14, 42.63], [-3.08, 2.38, 42.6], [-4.05, 2.4, 42.47], [-2.31, -1.58, 41.32], [-7.84, 3.73, 41.19], [-0.49, 2.24, 41.16], [-4.18, 1.52, 41.01], [-8.28, 2.1, 40.96], [-4.05, 0.86, 40.29], [-7.63, 1.88, 40.24], [-2.77, 8.55, 40.08], [-2.37, 1.02, 40.06], [-1.39, 1.01, 39.93], [-6.78, 1.84, 38.76], [-3.06, 5.95, 38.64], [-4.96, 1.17, 38.61], [-1.26, 1.88, 38.47], [-2.62, 7.59, 38.41], [-1.4, 2.55, 37.75], [-3.26, 7.81, 37.68], [-8.13, 1.14, 37.53], [-3.08, 2.38, 37.5], [-4.05, 2.4, 37.37], [-2.31, -1.58, 36.21], [-7.84, 3.73, 36.09], [-0.49, 2.24, 36.06], [-4.18, 1.52, 35.91], [-8.28, 2.1, 35.85], [-4.05, 0.86, 35.19], [-7.63, 1.88, 35.14], [-2.77, 8.55, 34.98], [-2.37, 1.02, 34.96], [-1.39, 1.0, 34.86], [-6.79, 1.91, 33.59], [-3.0, 6.01, 33.54], [-4.98, 1.14, 33.5], [-1.17, 1.85, 33.27], [-2.62, 7.67, 33.27], [-1.27, 2.55, 32.6], [-3.31, 7.81, 32.58], [-8.15, 1.15, 32.39], [-3.02, 2.34, 32.47], [-4.0, 2.43, 32.44], [-2.33, -1.71, 31.09], [-7.82, 3.57, 30.72], [-7.7, -3.95, 30.8], [-4.2, 1.54, 30.81], [-8.38, 1.84, 30.56], [-4.03, 0.87, 30.12], [-7.81, 1.42, 29.91], [-1.09, -0.81, 29.93], [-2.49, 1.08, 29.97], [-1.48, 1.01, 29.91], [-3.13, 5.03, 49.02], [-6.68, 2.92, 48.98], [-1.52, 4.4, 48.45], [-4.34, -1.13, 48.69], [-6.35, 4.37, 48.71], [-4.82, -0.6, 48.04], [-6.95, 4.6, 47.97], [-4.62, 4.41, 47.98], [-6.64, -0.82, 47.86], [-7.58, -0.67, 47.64], [-5.96, -4.76, 46.32], [-4.23, 6.83, 46.26], [-4.1, -0.9, 46.22], [-7.74, -1.53, 46.09], [-4.67, 5.19, 46.15], [-7.71, -2.25, 45.42], [-3.99, 4.93, 45.49], [-6.36, 5.39, 45.2], [-6.01, -2.12, 45.16], [-5.03, -2.14, 45.06], [-3.15, 4.98, 43.86], [-6.69, 2.81, 43.74], [-1.33, 4.31, 43.71], [-4.89, -1.26, 43.57], [-6.25, 4.45, 43.51], [-5.03, -0.59, 42.85], [-6.89, 4.67, 42.79], [-4.5, 4.28, 42.63], [-6.71, -0.76, 42.6], [-7.68, -0.75, 42.47], [-5.94, -4.73, 41.32], [-4.21, 6.88, 41.19], [-4.12, -0.9, 41.16], [-7.81, -1.62, 41.01], [-4.65, 5.24, 40.96], [-7.68, -2.29, 40.29], [-4.0, 5.02, 40.24], [-6.4, 5.41, 40.08], [-6.0, -2.12, 40.06], [-5.02, -2.14, 39.93], [-3.15, 4.98, 38.76], [-6.69, 2.81, 38.64], [-1.33, 4.31, 38.61], [-4.89, -1.26, 38.47], [-6.25, 4.45, 38.41], [-5.03, -0.59, 37.75], [-6.89, 4.67, 37.68], [-4.5, 4.28, 37.53], [-6.71, -0.76, 37.5], [-7.68, -0.75, 37.37], [-5.94, -4.73, 36.21], [-4.21, 6.88, 36.09], [-4.12, -0.9, 36.06], [-7.81, -1.62, 35.91], [-4.65, 5.24, 35.85], [-7.68, -2.29, 35.19], [-4.0, 5.02, 35.14], [-6.4, 5.41, 34.98], [-6.0, -2.12, 34.96], [-5.02, -2.15, 34.87], [-3.12, 5.04, 33.67], [-6.67, 2.88, 33.47], [-1.31, 4.28, 33.48], [-4.88, -1.3, 33.33], [-6.24, 4.55, 33.25], [-5.01, -0.6, 32.66], [-6.89, 4.71, 32.53], [-4.46, 4.29, 32.46], [-6.68, -0.76, 32.45], [-7.66, -0.7, 32.38], [-5.88, -4.9, 30.87], [-4.2, 6.77, 30.9], [-4.16, -0.84, 30.88], [-7.71, -1.58, 30.73], [-4.53, 5.01, 30.64], [-7.53, -2.23, 30.04], [-3.91, 4.57, 30.05], [-6.29, 5.38, 29.88], [-6.02, -2.19, 29.95], [-5.0, -2.27, 29.96]], "relaxed_positions_A": [[-3.63, -2.1, 6.98], [-5.45, -3.16, 8.41], [-5.45, -1.06, 9.85], [-3.63, -2.1, 12.86], [-5.44, -3.14, 14.3], [-5.44, -1.05, 15.73], [-3.63, -2.1, 18.74], [-5.44, -3.14, 20.18], [-5.44, -1.05, 21.62], [-3.59, -2.07, 24.62], [-5.46, -3.1, 25.99], [-5.44, -1.03, 27.44], [-5.45, 1.04, 6.98], [-7.27, -0.01, 8.41], [-7.26, 2.09, 9.85], [-5.44, 1.05, 12.86], [-7.26, 0.0, 14.3], [-7.26, 2.1, 15.73], [-5.44, 1.05, 18.74], [-7.26, 0.0, 20.18], [-7.26, 2.1, 21.62], [-5.43, 1.07, 24.6], [-7.25, 0.01, 26.05], [-7.25, 2.12, 27.48], [-1.82, 1.04, 6.98], [-3.64, -0.01, 8.41], [-3.63, 2.09, 9.85], [-1.81, 1.05, 12.86], [-3.63, 0.0, 14.3], [-3.63, 2.1, 15.73], [-1.81, 1.05, 18.74], [-3.63, 0.0, 20.18], [-3.63, 2.1, 21.62], [-1.81, 1.06, 24.62], [-3.64, 0.03, 26.07], [-3.63, 2.12, 27.48], [-3.63, 4.18, 6.98], [-5.45, 3.13, 8.41], [-5.45, 5.23, 9.85], [-3.63, 4.19, 12.86], [-5.44, 3.14, 14.3], [-5.44, 5.24, 15.73], [-3.63, 4.19, 18.74], [-5.44, 3.14, 20.18], [-5.44, 5.24, 21.62], [-3.62, 4.22, 24.62], [-5.42, 3.14, 26.03], [-5.46, 5.25, 27.5], [-7.26, 4.18, 6.98], [-1.82, 9.42, 8.41], [-7.26, -4.2, 9.85], [-7.26, 4.19, 12.86], [0.0, 0.0, 14.3], [-7.26, -4.19, 15.73], [-7.26, 4.19, 18.74], [0.0, 0.0, 20.18], [-7.26, -4.19, 21.62], [-7.23, 4.21, 24.59], [-7.23, -6.24, 26.01], [-7.22, -4.18, 27.46], [-7.26, -2.1, 6.98], [-1.82, 3.13, 8.41], [-1.82, 5.23, 9.85], [-7.26, -2.1, 12.86], [-1.81, 3.14, 14.3], [-1.81, 5.24, 15.73], [-7.26, -2.1, 18.74], [-1.81, 3.14, 20.18], [-1.81, 5.24, 21.62], [-7.28, -2.07, 24.59], [-1.81, 3.15, 26.09], [-1.8, 5.26, 27.5], [-1.82, 7.33, 6.98], [-3.64, 6.27, 8.41], [-1.82, -1.06, 9.85], [-1.81, 7.33, 12.86], [-3.63, 6.29, 14.3], [-1.81, -1.05, 15.73], [-1.81, 7.33, 18.74], [-3.63, 6.29, 20.18], [-1.81, -1.05, 21.62], [-1.81, 7.35, 24.6], [-3.59, 6.29, 26.04], [-1.78, -1.05, 27.51], [-6.75, 1.9, 49.04], [-3.03, 6.07, 48.99], [-5.13, 1.26, 48.46], [-0.7, 2.03, 48.71], [-2.71, 7.52, 48.72], [-1.18, 2.55, 48.06], [-3.31, 7.75, 47.99], [-8.24, 1.27, 48.0], [-3.0, 2.34, 47.88], [-3.94, 2.48, 47.66], [-2.32, -1.61, 46.34], [-7.85, 3.69, 46.28], [-0.46, 2.25, 46.24], [-4.1, 1.62, 46.1], [-8.29, 2.05, 46.16], [-4.07, 0.9, 45.44], [-7.61, 1.8, 45.5], [-2.72, 8.54, 45.22], [-2.37, 1.03, 45.18], [-1.39, 1.01, 45.08], [-6.77, 1.84, 43.88], [-3.05, 5.96, 43.76], [-4.94, 1.18, 43.73], [-1.25, 1.89, 43.59], [-2.61, 7.6, 43.53], [-1.39, 2.56, 42.87], [-3.25, 7.82, 42.8], [-8.12, 1.14, 42.65], [-3.06, 2.39, 42.62], [-4.04, 2.4, 42.49], [-2.3, -1.57, 41.33], [-7.83, 3.74, 41.21], [-0.48, 2.25, 41.18], [-4.17, 1.53, 41.03], [-8.27, 2.11, 40.97], [-4.04, 0.86, 40.31], [-7.62, 1.89, 40.25], [-2.75, 8.56, 40.1], [-2.36, 1.03, 40.07], [-1.38, 1.02, 39.95], [-6.77, 1.84, 38.78], [-3.05, 5.96, 38.65], [-4.94, 1.18, 38.62], [-1.25, 1.89, 38.48], [-2.61, 7.6, 38.42], [-1.39, 2.56, 37.76], [-3.25, 7.82, 37.7], [-8.12, 1.14, 37.55], [-3.06, 2.39, 37.52], [-4.04, 2.4, 37.39], [-2.3, -1.57, 36.23], [-7.83, 3.74, 36.1], [-0.48, 2.25, 36.08], [-4.17, 1.53, 35.93], [-8.27, 2.11, 35.87], [-4.04, 0.86, 35.21], [-7.62, 1.89, 35.15], [-2.75, 8.56, 35.0], [-2.36, 1.03, 34.97], [-1.38, 1.01, 34.86], [-6.76, 1.9, 33.6], [-2.99, 6.0, 33.55], [-4.95, 1.14, 33.52], [-1.18, 1.85, 33.31], [-2.61, 7.66, 33.29], [-1.27, 2.54, 32.62], [-3.31, 7.81, 32.61], [-8.13, 1.13, 32.44], [-3.01, 2.34, 32.45], [-4.0, 2.41, 32.4], [-2.36, -1.71, 31.09], [-7.83, 3.56, 30.75], [-7.73, -3.95, 30.83], [-4.2, 1.52, 30.79], [-8.36, 1.84, 30.6], [-4.07, 0.86, 30.08], [-7.81, 1.38, 29.96], [-1.06, -0.79, 30.03], [-2.51, 1.05, 29.95], [-1.5, 1.01, 29.89], [-3.12, 5.04, 49.04], [-6.66, 2.93, 48.99], [-1.5, 4.41, 48.46], [-4.33, -1.12, 48.71], [-6.34, 4.38, 48.72], [-4.81, -0.59, 48.06], [-6.94, 4.61, 47.99], [-4.61, 4.41, 48.0], [-6.63, -0.81, 47.88], [-7.57, -0.66, 47.66], [-5.95, -4.75, 46.34], [-4.22, 6.84, 46.28], [-4.09, -0.89, 46.24], [-7.73, -1.52, 46.1], [-4.66, 5.2, 46.16], [-7.7, -2.25, 45.44], [-3.98, 4.94, 45.5], [-6.35, 5.39, 45.22], [-6.0, -2.11, 45.18], [-5.02, -2.13, 45.08], [-3.14, 4.99, 43.88], [-6.68, 2.82, 43.76], [-1.31, 4.32, 43.73], [-4.88, -1.25, 43.59], [-6.24, 4.46, 43.53], [-5.02, -0.59, 42.87], [-6.88, 4.68, 42.8], [-4.49, 4.29, 42.65], [-6.69, -0.75, 42.62], [-7.67, -0.74, 42.49], [-5.93, -4.72, 41.33], [-4.2, 6.88, 41.21], [-4.11, -0.89, 41.18], [-7.8, -1.61, 41.03], [-4.64, 5.25, 40.97], [-7.67, -2.28, 40.31], [-3.99, 5.03, 40.25], [-6.38, 5.42, 40.1], [-5.99, -2.11, 40.07], [-5.01, -2.13, 39.95], [-3.14, 4.99, 38.78], [-6.68, 2.82, 38.65], [-1.31, 4.32, 38.62], [-4.88, -1.25, 38.48], [-6.24, 4.46, 38.42], [-5.02, -0.59, 37.76], [-6.88, 4.68, 37.7], [-4.49, 4.29, 37.55], [-6.69, -0.75, 37.52], [-7.67, -0.74, 37.39], [-5.93, -4.72, 36.23], [-4.2, 6.88, 36.1], [-4.11, -0.89, 36.08], [-7.8, -1.61, 35.93], [-4.64, 5.25, 35.87], [-7.67, -2.28, 35.21], [-3.99, 5.03, 35.15], [-6.38, 5.42, 35.0], [-5.99, -2.11, 34.97], [-5.01, -2.13, 34.87], [-3.1, 5.03, 33.67], [-6.65, 2.87, 33.49], [-1.28, 4.28, 33.5], [-4.88, -1.29, 33.36], [-6.23, 4.54, 33.26], [-5.0, -0.61, 32.66], [-6.91, 4.7, 32.57], [-4.45, 4.27, 32.51], [-6.67, -0.77, 32.44], [-7.66, -0.72, 32.35], [-5.92, -4.91, 30.89], [-4.2, 6.76, 30.92], [-4.18, -0.84, 30.9], [-7.72, -1.59, 30.71], [-4.52, 5.0, 30.67], [-7.56, -2.25, 30.02], [-3.92, 4.54, 30.07], [-6.29, 5.39, 29.99], [-6.04, -2.21, 29.93], [-5.01, -2.26, 29.93]], "largest_force_eV_per_A": 0.052}, "run_times": ["structure search with the learned potential PET-MAD and D3 (244 atoms): 807 s on 16 vCPUs (Intel Xeon).", "r²SCAN+rVV10 potentials and edges of a bulk crystal in our DFT code, 2 runs (3 to 20 atoms): 5 to 7 s each on 16 vCPUs (AMD EPYC).", "HSE06 band edges of a bulk crystal in our DFT code, 2 runs (3 to 20 atoms): 8 to 19 s each on 16 vCPUs (AMD EPYC).", "r²SCAN+rVV10 relaxation of a slab in our DFT code, 3 runs (84 to 244 atoms): 29 to 443 s each on 16 vCPUs (AMD EPYC, Intel Xeon).", "r²SCAN+rVV10 single point of a slab in our DFT code (244 atoms): 408 s on 60 vCPUs (Intel Xeon).", "r²SCAN+rVV10 single point of a slab in our DFT code, 2 runs (84 to 160 atoms): 154 to 191 s each on 16 vCPUs (Intel Xeon)."]}